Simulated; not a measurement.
{"formula": "La3Zn2Si2", "space_group": "Immm", "property": "plasma frequency and Fermi velocity", "method": {"name": "r²SCAN", "program": "The DFT code and BoltzTraP2 26.3.1", "known_error": "In our tests on 28 metals, its plasma frequencies missed the measured ones by 13% in the median and were mostly too high, most of all in the magnets Fe and FeSn, at 1.7 and 2.6 times the measured."}, "notes": ["BoltzTraP2 interpolated the bands from 297 irreducible k-points. The sums over the Fermi surface are at 300 K, without spin–orbit coupling. The plasma frequency is Drude's, unscreened. All electrons are taken to have one mean free path λ, which isn't calculated. Correlations that make electrons heavier are left out.", "These are the figures of the magnetic order that is given, and can change much with that order."], "caution": "The crystal's structure or ground state is in some doubt; see the notes after the results.", "structure": {"cell": {"a": 4.186, "b": 4.45, "c": 18.795}, "sites": [["La", "2a", 0, 0, 0], ["La", "4j", 0.5, 0, 0.1869], ["Zn", "4i", 0, 0, 0.4346], ["Si", "4j", 0.5, 0, 0.3618]], "relaxed_in": "r²SCAN", "starting_structure": "a guess, made by putting other elements into another crystal's structure, and relaxing or resizing it with learned potentials"}, "values": {"plasma_frequency_eV": 1.89, "rms_fermi_velocity_1e5_m_per_s": 3.08, "resistivity_times_mean_free_path_1e-16_ohm_m2": 46.2, "lowest_plasma_frequency_eV": 0.82, "highest_plasma_frequency_eV": 2.89, "resistivity_times_mean_free_path_along_best_axis_1e-16_ohm_m2": 20.7, "resistivity_times_mean_free_path_along_worst_axis_1e-16_ohm_m2": 195}, "ground_state": {"method": "r²SCAN", "program": "dft", "energy_above_hull_meV_per_atom": 0, "magnetic_order": "antiferromagnetic"}, "notes_on_the_results": {"notes": ["The plasma frequency is 2.89 eV along a, 1.30 along b and 0.82 along c, with a root mean square of 1.89. On their own k-mesh, these sums have 0.36 states per eV and atom at the Fermi level.", "The resistivity times λ is 20.7 × 10⁻¹⁶ Ω m² along a, 88.3 along b and 195 along c, with a harmonic mean of 46.2.", "The remaining notes are on the crystal's structure and ground state.", "Learned potentials relaxed some other structures of this formula and put them higher, and DFT didn't calculate them, so one may still be lower.", "Only some starts reach its moments, and DFT often gives such a metal moments that the real one lacks, so this one's may not be real."]}, "run_times": {"this_property": ["r²SCAN single point with band energies, 5 runs (14 atoms, 256 k-points, spin-polarised): from 40 s (bands at 55 k-points) to 1.7 min (bands at 320 k-points) on 16 vCPUs (AMD EPYC), summing to 5.9 min.", "BoltzTraP2, band interpolation and Boltzmann transport, 3 runs (14 atoms, 14 bands): from 3 s (126 irreducible k-points) to 4 s (297 irreducible k-points) on 4 vCPUs (AMD EPYC), summing to 11 s.", "Together these used 95 vCPU-minutes."]}}